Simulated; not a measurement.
{"material": "Cmcm DyCl₃(010) on P4mm PbTiO₃(100)", "family": "junctions of semiconductors and insulators", "design": {"substrate": "PbTiO3", "film": "DyCl3", "fit": 1}, "method": "One abrupt interface between two stoichiometric slabs in vacuum, at 0 K, with the film strained to the substrate. Indices are on the axes of each space group's standard setting. Each crystal was relaxed beforehand in r²SCAN+rVV10 in VASP. The learned potential PET-MAD ranked its faces and endings, and with D3 chose the arrangement, and but for magnetic metals and some other magnets set the film's thinning and inner displacements and each slab's far face, which DFT holds as they are. r²SCAN+rVV10 in our DFT code (PAW, 480 eV, dipole correction) relaxed up to 6 Å on each side of the interface, and the same atoms of each slab alone, for up to three pairs of endings. The values are those of the pair with the highest work of separation less the cost of its two cuts, which is the potential's less what the bare slabs gain in DFT. Band edges are those of the unstrained bulk crystals in HSE06, plus any spin–orbit shift from r²SCAN in VASP, lined up by the atoms' potentials in each slab's middle, and followed to the interface along any field there.", "check_against_measurements": {"summary": "The valence offsets were compared with published measurements on 103 pairs, whatever face was measured, and the conduction offsets on 40, many of them derived from measured gaps. They were 0.91 and 0.93 eV off (root mean square). Half of the valence offsets were within 0.38 eV, but 19 missed by over 1 eV, and the worst by 3.9 eV. Sorted afterwards, those with a face that is said to be made neutral by a partly filled plane, or with a warning of a field, did no better than predicting no change, and those with a gap of over 6 eV were about 1.2 eV off. The work and the dipole are unchecked. About a fifth of the library was added after this comparison: most of its magnets, ordered alloys and semimetals, every crystal of over 24 atoms, and those with Pr, Nd or a noble gas.", "properties": {"valence offset": {"bar": "missed, with a mean error in a change of 0.92 eV, against a bar of 0.35 and 1.76 for predicting no change", "least_change_taken_as_resolved": "0.95 eV"}, "conduction offset": {"bar": "missed, with a mean error in a change of 0.70 eV, against a bar of 0.35 and 1.42 for predicting no change", "least_change_taken_as_resolved": "0.95 eV"}}}, "known_limit": "Where our DFT code holds a lanthanide's 4f shell in the core, it uses pslibrary's PAW files with an added f projector. That projector was set by agreement with VASP, so a repeat in VASP isn't wholly independent.", "warnings": ["The 4f electrons of Dy are held in the core, as for a trivalent atom, by pslibrary's PAW files with an added f projector that was set by agreement with VASP.", "Nothing tests how far the two crystals would react in time, or whether this interface could be grown. Other faces, endings or oxygen contents can give very different values."], "substrate": {"formula": "PbTiO3", "space_group": "P4mm", "lattice_lengths_A": [3.895, 3.895, 4.133], "face": "(100)", "cells_in_the_ending": 1, "outer_planes_before_relaxing": "TiO₂, PbO at 1.9 Å", "on_the_relaxed_bare_face": "each element's outermost atom lies at a depth of 0.0 Å for O, 0.2 Å for Ti and 1.7 Å for Pb", "hse06_gap_eV": 2.86, "r2scan_rvv10_gap_without_spin_orbit_coupling_eV": 2.0, "spin_orbit_coupling_included": true, "bare_ionisation_energy_eV": 6.2, "bare_electron_affinity_eV": 3.35}, "film": {"formula": "DyCl3", "space_group": "Cmcm", "lattice_lengths_A": [3.777, 11.799, 8.463], "face": "(010)", "cells_in_the_ending": 1, "outer_planes_before_relaxing": "Cl, Cl₂ at 0.7 Å, Dy₂ at 1.9 Å", "on_the_relaxed_bare_face": "each element's outermost atom lies at a depth of 0.0 Å for Cl and 1.8 Å for Dy", "note": "The lattice lengths are the unstrained crystal's, and the bare levels the strained film's.", "hse06_gap_eV": 4.78, "r2scan_rvv10_gap_without_spin_orbit_coupling_eV": 3.98, "spin_orbit_coupling_included": true, "bare_ionisation_energy_eV": 8.35, "bare_electron_affinity_eV": 3.56}, "fit": "1 cell of DyCl₃(010) on 2 of PbTiO₃(100), with [100] along [010], in 32.2 Å² and 82 atoms; the film is strained by +3.1% and −2.3% in the plane and −0.7% along its normal", "values": {"valence_offset_eV": -2.55, "conduction_offset_eV": -0.63, "work_of_separation_J_per_m2": 0.36, "shortest_distance_across_A": 3.03, "interface_dipole_eV": -0.41, "alignment": "staggered (type II), with the lower conduction edge in DyCl₃ and the higher valence edge in PbTiO₃"}, "standard_errors": {"work_of_separation_J_per_m2": 0.04, "valence_offset_eV": 0.45, "conduction_offset_eV": 0.45, "interface_dipole_eV": 0.09, "shortest_distance_across_A": 0.15}, "definitions": {"valence_offset_eV": "The film's valence edge less the substrate's.", "conduction_offset_eV": "The film's conduction edge less the substrate's.", "work_of_separation_J_per_m2": "The energy to part the interface into two relaxed slabs, with the film still strained.", "shortest_distance_across_A": "The shortest distance between an atom of the substrate and one of the film.", "interface_dipole_eV": "How far joining raises the film's levels against the substrate's, from where a common vacuum level puts them.", "standard_errors": "Rough allowances for tied endings, a field in a slab, charge in r²SCAN's bands or a semimetal's gap on the k-mesh. They aren't statistical, and leave out the method's own error."}, "search": ["the learned potential PET-MAD, with D3's dispersion, relaxed 32 placings of 2 pairs of endings, and has a work of separation of 0.39 J/m² for this one", "PbTiO₃ ends, before relaxing and in one cell of its face, in TiO₂, PbO at 1.9 Å", "DyCl₃ ends, before relaxing and in one cell of its face, in Cl, Cl₂ at 0.7 Å, Dy₂ at 1.9 Å", "the potential has no spin, and was given Y in place of Dy"], "other_endings": ["in the same DFT with PbTiO₃ ending in PbO, TiO₂ at 1.9 Å, which ranks 0.09 J/m² behind: valence offset −3.45 eV, conduction offset −1.52 eV, dipole −0.23 eV and work of separation 0.28 J/m², with a bare ionisation energy of 5.13 eV for PbTiO₃ and Cl–Pb nearest across (its joined cell's furthest atom, of Pb, moved 0.21 Å)", "another pair of endings ties with the first, in this ranking or in the potential's alone, so its values could have come first"], "bonding": "shortest distance across 3.03 Å (Cl–Ti, the film's atom first); contacts within 1.17 times their covalent radii and 0.7 Å of both atoms' shortest: Cl–Ti 3.1 per nm² at 3.03 Å", "structure": {"cell_A": [[3.895, 0.0, 0.0], [0.0, 8.266, 0.0], [0.0, 0.0, 56.0]], "symbols": "Pb O Ti O O Pb O Ti O O Pb O Ti O O Pb O Ti O O Pb O Ti O O Pb O Ti O O Pb O Ti O O Pb O Ti O O Pb O Ti O O Pb O Ti O O Cl Cl Cl Dy Dy Cl Cl Cl Cl Cl Cl Dy Dy Cl Cl Cl Cl Cl Cl Dy Dy Cl Cl Cl Cl Cl Cl Dy Dy Cl Cl Cl", "substrate_atoms": 50, "positions_from_the_learned_potential_A": [[0.01, 8.09, 7.48], [1.95, 2.58, 7.47], [1.95, 2.21, 9.32], [1.94, 0.44, 9.33], [3.89, 2.58, 9.35], [0.01, 8.25, 11.34], [1.94, 2.56, 11.32], [1.95, 2.23, 13.25], [1.95, 0.44, 13.25], [0.0, 2.54, 13.25], [0.0, 0.02, 15.2], [1.95, 2.54, 15.2], [1.95, 2.23, 17.15], [1.95, 0.44, 17.15], [0.0, 2.54, 17.15], [0.0, 0.02, 19.1], [1.95, 2.54, 19.1], [1.95, 2.2, 21.01], [1.95, 0.44, 21.02], [3.89, 2.55, 21.02], [0.01, 0.1, 23.31], [1.94, 2.56, 22.96], [1.97, 2.33, 24.79], [1.95, 0.54, 24.86], [3.89, 2.55, 24.91], [0.01, 3.96, 7.48], [1.95, 6.71, 7.47], [1.95, 6.35, 9.32], [1.94, 4.57, 9.33], [3.89, 6.71, 9.35], [0.01, 4.12, 11.34], [1.94, 6.69, 11.32], [1.95, 6.36, 13.25], [1.95, 4.58, 13.25], [0.0, 6.68, 13.25], [0.0, 4.15, 15.2], [1.95, 6.68, 15.2], [1.95, 6.36, 17.15], [1.95, 4.58, 17.15], [0.0, 6.68, 17.15], [0.0, 4.15, 19.1], [1.95, 6.68, 19.1], [1.94, 6.39, 21.04], [1.95, 4.61, 21.04], [0.0, 6.67, 21.02], [0.01, 4.22, 22.98], [1.95, 6.6, 23.03], [1.95, 6.28, 24.84], [1.94, 4.53, 24.9], [3.89, 6.6, 25.0], [3.89, 4.55, 48.53], [1.95, 7.16, 47.8], [1.95, 1.92, 47.8], [1.94, 4.54, 46.72], [3.89, 0.41, 46.45], [3.89, 6.07, 45.4], [3.89, 3.02, 45.4], [1.95, 0.41, 44.64], [1.95, 4.54, 42.67], [3.89, 7.15, 41.94], [3.89, 1.93, 41.93], [3.89, 4.54, 40.85], [1.95, 0.41, 40.63], [1.95, 6.07, 39.55], [1.95, 3.02, 39.55], [3.89, 0.41, 38.81], [3.89, 4.54, 36.81], [1.95, 7.15, 36.08], [1.95, 1.93, 36.07], [1.95, 4.54, 34.99], [3.89, 0.41, 34.77], [3.89, 6.07, 33.69], [3.89, 3.02, 33.69], [1.95, 0.41, 32.95], [1.95, 4.54, 30.89], [0.0, 7.1, 30.29], [0.0, 1.98, 30.3], [3.89, 4.53, 29.11], [1.95, 0.42, 29.08], [1.95, 6.08, 27.78], [1.95, 2.99, 27.78], [0.0, 0.41, 27.33]], "relaxed_positions_A": [[0.01, 8.09, 7.48], [1.95, 2.58, 7.47], [1.95, 2.21, 9.32], [1.94, 0.44, 9.33], [3.89, 2.58, 9.35], [0.01, 8.25, 11.34], [1.94, 2.56, 11.32], [1.95, 2.23, 13.25], [1.95, 0.44, 13.25], [0.0, 2.54, 13.25], [0.0, 0.02, 15.2], [1.95, 2.54, 15.2], [1.95, 2.23, 17.15], [1.95, 0.44, 17.15], [0.0, 2.54, 17.15], [0.0, 0.02, 19.1], [1.95, 2.54, 19.1], [1.95, 2.2, 21.0], [1.95, 0.44, 21.03], [3.9, 2.55, 21.04], [0.0, 0.1, 23.26], [1.95, 2.55, 22.97], [1.95, 2.32, 24.79], [1.95, 0.53, 24.86], [3.89, 2.55, 24.93], [0.01, 3.96, 7.48], [1.95, 6.71, 7.47], [1.95, 6.35, 9.32], [1.94, 4.57, 9.33], [3.89, 6.71, 9.35], [0.01, 4.12, 11.34], [1.94, 6.69, 11.32], [1.95, 6.36, 13.25], [1.95, 4.58, 13.25], [0.0, 6.68, 13.25], [0.0, 4.15, 15.2], [1.95, 6.68, 15.2], [1.95, 6.36, 17.15], [1.95, 4.58, 17.15], [0.0, 6.68, 17.15], [0.0, 4.15, 19.1], [1.95, 6.68, 19.1], [1.95, 6.39, 21.02], [1.95, 4.61, 21.04], [-0.0, 6.67, 21.04], [0.0, 4.22, 23.0], [1.95, 6.61, 23.03], [1.95, 6.31, 24.83], [1.95, 4.56, 24.9], [3.9, 6.63, 25.0], [3.89, 4.55, 48.57], [1.95, 7.16, 47.84], [1.95, 1.92, 47.84], [1.95, 4.54, 46.77], [3.89, 0.41, 46.49], [3.89, 6.07, 45.44], [3.9, 3.02, 45.44], [1.95, 0.41, 44.68], [1.95, 4.54, 42.71], [3.9, 7.15, 41.98], [3.9, 1.94, 41.98], [3.9, 4.55, 40.89], [1.95, 0.41, 40.68], [1.95, 6.07, 39.59], [1.95, 3.02, 39.59], [3.9, 0.41, 38.85], [3.9, 4.54, 36.86], [1.95, 7.15, 36.12], [1.95, 1.94, 36.12], [1.95, 4.55, 35.03], [3.9, 0.41, 34.82], [3.9, 6.07, 33.73], [3.9, 3.02, 33.73], [1.95, 0.41, 32.99], [1.95, 4.55, 30.97], [0.0, 7.12, 30.33], [0.0, 1.98, 30.34], [3.9, 4.54, 29.16], [1.95, 0.42, 29.08], [1.95, 6.09, 27.86], [1.95, 3.01, 27.86], [0.0, 0.42, 27.34]], "largest_force_eV_per_A": 0.047}, "run_times": ["structure search with the learned potential PET-MAD and D3 (82 atoms): 411 s on 16 vCPUs (AMD EPYC).", "r²SCAN+rVV10 potentials and edges of a bulk crystal in our DFT code, 2 runs (5 to 8 atoms): 4 to 7 s each on 16 vCPUs (AMD EPYC).", "HSE06 band edges of a bulk crystal in our DFT code (5 atoms): 10 s on 16 vCPUs (AMD EPYC).", "HSE06 band edges of a bulk crystal in our DFT code (8 atoms): 21 s on 16 vCPUs (AMD EPYC).", "r²SCAN+rVV10 relaxation of a slab in our DFT code, 5 runs (32 to 82 atoms): 36 to 220 s each on 16 vCPUs (Intel Xeon).", "r²SCAN+rVV10 single point of a slab in our DFT code, 5 runs (32 to 82 atoms): 27 to 113 s each on 16 vCPUs (Intel Xeon)."]}